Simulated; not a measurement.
{"material": "Ibam SiS₂(100) on R-3 ZnSnF₆(01-12)", "family": "junctions of semiconductors and insulators", "design": {"substrate": "ZnSnF6", "film": "SiS2", "fit": 1}, "method": "One abrupt interface between two stoichiometric slabs in vacuum, at 0 K, with the film strained to the substrate. Indices are on the axes of each space group's standard setting. Each crystal was relaxed beforehand in r²SCAN+rVV10 in VASP. The learned potential PET-MAD ranked its faces and endings, and with D3 chose the arrangement, and but for magnetic metals and some other magnets set the film's thinning and inner displacements and each slab's far face, which DFT holds as they are. r²SCAN+rVV10 in our DFT code (PAW, 480 eV, dipole correction) relaxed up to 6 Å on each side of the interface, and the same atoms of each slab alone, for up to three pairs of endings. The values are those of the pair with the highest work of separation less the cost of its two cuts, which is the potential's less what the bare slabs gain in DFT. Band edges are those of the unstrained bulk crystals in HSE06, plus any spin–orbit shift from r²SCAN in VASP, lined up by the atoms' potentials in each slab's middle, and followed to the interface along any field there.", "check_against_measurements": {"summary": "The valence offsets were compared with published measurements on 103 pairs, whatever face was measured, and the conduction offsets on 40, many of them derived from measured gaps. They were 0.91 and 0.93 eV off (root mean square). Half of the valence offsets were within 0.38 eV, but 19 missed by over 1 eV, and the worst by 3.9 eV. Sorted afterwards, those with a face that is said to be made neutral by a partly filled plane, or with a warning of a field, did no better than predicting no change, and those with a gap of over 6 eV were about 1.2 eV off. The work and the dipole are unchecked. About a fifth of the library was added after this comparison: most of its magnets, ordered alloys and semimetals, every crystal of over 24 atoms, and those with Pr, Nd or a noble gas.", "properties": {"valence offset": {"bar": "missed, with a mean error in a change of 0.92 eV, against a bar of 0.35 and 1.76 for predicting no change", "least_change_taken_as_resolved": "0.95 eV"}, "conduction offset": {"bar": "missed, with a mean error in a change of 0.70 eV, against a bar of 0.35 and 1.42 for predicting no change", "least_change_taken_as_resolved": "0.95 eV"}}}, "known_limit": "Our DFT code often warns that a k-mesh, which is shifted off Γ, lacks the crystal's symmetry. For 107 bulk crystals with that warning, the HSE06 gaps were within 0.1 eV of VASP's. Its effect on the slabs is untested.", "warnings": ["Nothing tests how far the two crystals would react in time, or whether this interface could be grown. Other faces, endings or oxygen contents can give very different values."], "caution": "Some of these results are doubtful; see the notes after them.", "substrate": {"formula": "ZnSnF6", "space_group": "R-3", "lattice_lengths_A": [5.0, 5.0, 13.991], "face": "(01-12)", "cells_in_the_ending": 1, "outer_planes_before_relaxing": "F, F₂ at 1.3 Å, ZnSn at 1.8 Å, F₂ at 2.4 Å (the cut goes through a plane of F₂, and leaves it partly filled, with F)", "on_the_relaxed_bare_face": "each element's outermost atom lies at a depth of 0.0 Å for F, 1.7 Å for Sn and 2.0 Å for Zn", "hse06_gap_eV": 6.33, "r2scan_rvv10_gap_without_spin_orbit_coupling_eV": 4.55, "spin_orbit_coupling_included": true, "bare_ionisation_energy_eV": 11.96, "bare_electron_affinity_eV": 5.64}, "film": {"formula": "SiS2", "space_group": "Ibam", "lattice_lengths_A": [5.58, 9.494, 5.525], "face": "(100)", "cells_in_the_ending": 1, "outer_planes_before_relaxing": "S₂, Si₂ at 1.2 Å, S₂ at 2.3 Å, S₂ at 2.8 Å", "on_the_relaxed_bare_face": "each element's outermost atom lies at a depth of 0.0 Å for S and 1.2 Å for Si", "note": "The lattice lengths are the unstrained crystal's, and the bare levels the strained film's.", "hse06_gap_eV": 3.88, "r2scan_rvv10_gap_without_spin_orbit_coupling_eV": 3.13, "spin_orbit_coupling_included": false, "bare_ionisation_energy_eV": 6.94, "bare_electron_affinity_eV": 3.06}, "fit": "2 cells of SiS₂(100) on 4 of ZnSnF₆(01-12), with [011] along [01-1-1], in 109.7 Å² and 244 atoms; the film is strained by +4.7% and −0.2% in the plane and −1.3% along its normal", "values": {"valence_offset_eV": 4.44, "conduction_offset_eV": 1.99, "work_of_separation_J_per_m2": 0.15, "shortest_distance_across_A": 2.86, "interface_dipole_eV": -0.59, "alignment": "staggered (type II), with the lower conduction edge in ZnSnF₆ and the higher valence edge in SiS₂"}, "standard_errors": {}, "definitions": {"valence_offset_eV": "The film's valence edge less the substrate's.", "conduction_offset_eV": "The film's conduction edge less the substrate's.", "work_of_separation_J_per_m2": "The energy to part the interface into two relaxed slabs, with the film still strained.", "shortest_distance_across_A": "The shortest distance between an atom of the substrate and one of the film.", "interface_dipole_eV": "How far joining raises the film's levels against the substrate's, from where a common vacuum level puts them."}, "search": ["the learned potential PET-MAD, with D3's dispersion, relaxed 32 placings, and has a work of separation of 0.22 J/m² for this one", "ZnSnF₆ ends, before relaxing and in one cell of its face, in F, F₂ at 1.3 Å, ZnSn at 1.8 Å, F₂ at 2.4 Å (the cut goes through a plane of F₂, and leaves it partly filled, with F)", "SiS₂ ends, before relaxing and in one cell of its face, in S₂, Si₂ at 1.2 Å, S₂ at 2.3 Å, S₂ at 2.8 Å"], "other_endings": [], "bonding": "shortest distance across 2.86 Å (S–F, the film's atom first); contacts within 1.17 times their covalent radii and 0.7 Å of both atoms' shortest: none", "structure": {"cell_A": [[0.0, 10.97, 0.0], [-10.0, -5.485, 0.0], [0.0, 0.0, 53.76]], "symbols": "F F F Zn Sn F F F F F F Zn Sn F F F F F F Zn Sn F F F F F F Zn Sn F F F F F F Zn Sn F F F F F F Zn Sn F F F F F F Zn Sn F F F F F F Zn Sn F F F F F F Zn Sn F F F F F F Zn Sn F F F F F F Zn Sn F F F F F F Zn Sn F F F F F F Zn Sn F F F F F F Zn Sn F F F F F F Zn Sn F F F F F F Zn Sn F F F F F F Zn Sn F F F F F F Zn Sn F F F F F F Zn Sn F F F F F F Zn Sn F F F S S Si Si S S S S Si Si S S S S Si Si S S S S Si Si S S S S Si Si S S S S Si Si S S S S Si Si S S S S Si Si S S S S Si Si S S S S Si Si S S S S Si Si S S S S Si Si S S S S Si Si S S S S Si Si S S", "substrate_atoms": 160, "positions_from_the_learned_potential_A": [[-1.79, 4.76, 7.39], [-3.51, 2.9, 8.64], [-4.15, 0.16, 8.7], [-9.99, -3.68, 9.34], [-2.52, 4.57, 9.13], [-0.96, 3.46, 9.72], [-1.63, 0.79, 9.73], [-3.17, 4.37, 11.01], [-4.21, 1.62, 11.15], [-0.87, 5.19, 12.38], [-1.59, 2.42, 12.39], [-2.5, 4.13, 12.94], [-0.0, 1.39, 12.94], [-3.39, 0.37, 13.48], [-4.13, 3.08, 13.49], [-0.74, 1.16, 14.76], [-1.76, 3.89, 14.8], [-3.37, 1.98, 16.07], [-4.11, 4.69, 16.08], [-0.0, 0.93, 16.62], [-2.5, 3.67, 16.62], [-0.89, 2.65, 17.16], [-1.63, 5.36, 17.17], [-3.24, 3.44, 18.44], [-4.26, 0.69, 18.48], [-0.87, 4.26, 19.76], [-1.61, 1.48, 19.76], [-2.49, 3.2, 20.33], [-10.0, -5.02, 20.28], [-3.41, 4.9, 20.87], [-4.11, 2.12, 20.89], [-0.77, 0.24, 22.09], [-1.82, 2.96, 22.28], [-3.31, 1.05, 23.64], [-4.03, 3.86, 23.61], [-4.98, 0.02, 23.86], [-2.43, 2.78, 24.16], [-0.8, 1.71, 24.59], [-1.46, 4.47, 24.61], [-3.1, 2.68, 25.95], [-1.79, -0.73, 7.39], [-3.51, 8.38, 8.64], [-4.15, 5.64, 8.7], [-9.99, 1.8, 9.34], [-2.52, -0.91, 9.13], [-0.96, 8.94, 9.72], [-1.63, 6.27, 9.73], [-3.17, -1.11, 11.01], [-4.21, 7.1, 11.15], [-0.87, -0.29, 12.38], [-1.59, 7.91, 12.39], [-2.5, -1.35, 12.94], [-0.0, 6.87, 12.94], [-3.39, 5.86, 13.48], [-4.13, 8.57, 13.49], [-0.74, 6.65, 14.76], [-1.76, 9.38, 14.8], [-3.37, 7.46, 16.07], [-4.11, -0.8, 16.08], [-0.0, 6.41, 16.62], [-2.5, 9.15, 16.62], [-0.89, 8.14, 17.16], [-1.63, -0.12, 17.17], [-3.24, 8.93, 18.44], [-4.26, 6.17, 18.48], [-0.87, 9.74, 19.76], [-1.61, 6.97, 19.76], [-2.5, 8.68, 20.31], [-10.0, 0.46, 20.28], [-3.42, -0.58, 20.88], [-4.12, 7.61, 20.89], [-0.8, 5.72, 22.08], [-1.81, 8.44, 22.24], [-3.33, 6.54, 23.72], [-4.03, -1.66, 23.61], [-5.03, 5.49, 23.94], [-2.41, 8.27, 24.12], [-0.75, 7.23, 24.5], [-1.46, 9.98, 24.56], [-2.92, 8.24, 25.97], [-6.79, -0.73, 7.39], [-8.51, -2.59, 8.64], [-9.15, 5.64, 8.7], [-4.99, 7.29, 9.34], [-7.52, -0.91, 9.13], [-5.96, -2.03, 9.72], [-6.63, 6.27, 9.73], [-8.17, -1.11, 11.01], [-9.21, -3.87, 11.15], [-5.87, -0.29, 12.38], [-6.59, -3.06, 12.39], [-7.5, -1.35, 12.94], [-5.0, 6.87, 12.94], [-8.39, 5.86, 13.48], [-9.13, -2.4, 13.49], [-5.74, 6.65, 14.76], [-6.76, -1.59, 14.8], [-8.37, -3.51, 16.07], [-9.11, -0.8, 16.08], [-5.0, 6.41, 16.62], [-7.5, -1.82, 16.62], [-5.89, -2.83, 17.16], [-6.63, -0.12, 17.17], [-8.24, -2.04, 18.44], [-9.26, -4.8, 18.48], [-5.87, -1.23, 19.76], [-6.61, 6.97, 19.76], [-7.5, -2.28, 20.32], [-5.0, 5.94, 20.29], [-8.42, -0.58, 20.87], [-9.12, -3.35, 20.88], [-5.74, 5.73, 22.11], [-6.82, -2.49, 22.26], [-8.32, -4.43, 23.56], [-9.04, -1.63, 23.6], [-9.97, -5.42, 23.87], [-7.44, -2.71, 24.13], [-5.82, 7.18, 24.53], [-6.46, -1.03, 24.63], [-8.08, -2.92, 25.91], [-6.79, 4.76, 7.39], [-8.51, 2.9, 8.64], [-9.15, 0.16, 8.7], [-4.99, 1.8, 9.34], [-7.52, 4.57, 9.13], [-5.96, 3.46, 9.72], [-6.63, 0.79, 9.73], [-8.17, 4.37, 11.01], [-9.21, 1.62, 11.15], [-5.87, 5.19, 12.38], [-6.59, 2.42, 12.39], [-7.5, 4.13, 12.94], [-5.0, 1.39, 12.94], [-8.39, 0.37, 13.48], [-9.13, 3.08, 13.49], [-5.74, 1.16, 14.76], [-6.76, 3.89, 14.8], [-8.37, 1.98, 16.07], [-9.11, 4.69, 16.08], [-5.0, 0.93, 16.62], [-7.5, 3.67, 16.62], [-5.89, 2.65, 17.16], [-6.63, 5.36, 17.17], [-8.24, 3.44, 18.44], [-9.26, 0.69, 18.48], [-5.87, 4.26, 19.76], [-6.61, 1.48, 19.76], [-7.5, 3.2, 20.3], [-5.0, 0.46, 20.28], [-8.42, 4.91, 20.88], [-9.13, 2.14, 20.86], [-5.78, 0.23, 22.08], [-6.78, 3.0, 22.21], [-8.33, 1.02, 23.33], [-9.02, 3.83, 23.63], [-9.98, 0.06, 23.85], [-7.45, 2.67, 24.05], [-5.77, 1.69, 24.5], [-6.54, 4.37, 24.64], [-8.17, 2.11, 25.73], [-8.19, 2.06, 46.37], [-1.76, 8.13, 46.36], [-2.47, 6.46, 45.22], [-4.97, 5.09, 45.22], [-4.27, 6.77, 44.08], [-5.67, 3.4, 44.09], [-3.17, -0.67, 43.53], [-6.74, -0.09, 43.54], [-7.46, -1.75, 42.38], [-4.96, -0.38, 42.38], [-4.25, 1.29, 41.23], [-5.67, -2.05, 41.23], [-8.11, 2.09, 40.75], [-1.7, 8.16, 40.75], [-2.41, 6.5, 39.6], [-4.91, 5.13, 39.6], [-4.2, 6.8, 38.46], [-5.62, 3.46, 38.45], [-3.11, -0.65, 37.99], [-6.7, -0.06, 38.0], [-7.41, -1.73, 36.84], [-4.91, -0.36, 36.85], [-4.2, 1.31, 35.7], [-5.62, -2.03, 35.7], [-8.11, 2.09, 35.24], [-1.7, 8.16, 35.24], [-2.41, 6.5, 34.09], [-4.91, 5.13, 34.1], [-4.2, 6.8, 32.95], [-5.62, 3.46, 32.95], [-3.36, -0.76, 32.52], [-6.92, -0.16, 32.43], [-7.63, -1.85, 31.31], [-5.12, -0.49, 31.31], [-4.38, 1.14, 30.14], [-5.84, -2.18, 30.19], [-8.71, 1.93, 29.71], [-2.33, 8.03, 29.47], [-2.89, 6.25, 28.4], [-5.37, 4.81, 28.53], [-4.67, 6.36, 27.22], [-1.01, 5.93, 27.44], [-3.19, 4.8, 46.37], [-6.76, 5.39, 46.36], [-7.47, 3.72, 45.22], [-9.97, 2.35, 45.22], [-9.27, 4.03, 44.08], [-0.67, 6.15, 44.09], [-8.17, -3.41, 43.53], [-1.74, 2.65, 43.54], [-2.46, 0.99, 42.38], [-9.96, -3.12, 42.38], [-9.25, -1.45, 41.23], [-0.67, 0.7, 41.23], [-3.11, 4.83, 40.75], [-6.7, 5.42, 40.75], [-7.41, 3.76, 39.6], [-9.91, 2.38, 39.6], [-9.2, 4.05, 38.46], [-0.62, 6.2, 38.45], [-8.11, -3.4, 37.99], [-1.7, 2.68, 38.0], [-2.41, 1.01, 36.84], [-9.91, -3.1, 36.85], [-9.2, -1.43, 35.7], [-0.62, 0.72, 35.7], [-3.11, 4.83, 35.24], [-6.7, 5.42, 35.24], [-7.41, 3.76, 34.09], [-9.91, 2.38, 34.1], [-9.2, 4.05, 32.95], [-0.62, 6.2, 32.95], [-8.35, -3.47, 32.52], [-1.93, 2.58, 32.47], [-2.63, 0.89, 31.34], [-0.12, 2.26, 31.34], [-9.41, -1.6, 30.14], [-0.83, 0.56, 30.24], [-3.57, 4.65, 29.69], [-7.17, 5.26, 29.62], [-7.92, 3.56, 28.55], [-0.45, 7.72, 28.48], [-9.73, 3.98, 27.47], [-6.09, 3.06, 27.57]], "relaxed_positions_A": [[-1.79, 4.76, 7.39], [-3.51, 2.9, 8.64], [-4.15, 0.16, 8.7], [-9.99, -3.68, 9.34], [-2.52, 4.57, 9.13], [-0.96, 3.46, 9.72], [-1.63, 0.79, 9.73], [-3.17, 4.37, 11.01], [-4.21, 1.62, 11.15], [-0.87, 5.19, 12.38], [-1.59, 2.42, 12.39], [-2.5, 4.13, 12.94], [0.0, 1.39, 12.94], [-3.39, 0.37, 13.48], [-4.13, 3.08, 13.49], [-0.74, 1.16, 14.76], [-1.76, 3.89, 14.8], [-3.37, 1.98, 16.07], [-4.11, 4.69, 16.08], [0.0, 0.93, 16.62], [-2.5, 3.67, 16.62], [-0.89, 2.65, 17.16], [-1.63, 5.36, 17.17], [-3.24, 3.44, 18.44], [-4.26, 0.69, 18.48], [-0.87, 4.26, 19.76], [-1.61, 1.48, 19.76], [-2.49, 3.2, 20.35], [-10.0, -5.02, 20.28], [-3.4, 4.92, 20.83], [-4.13, 2.13, 20.86], [-0.76, 0.24, 22.09], [-1.82, 2.96, 22.26], [-3.31, 1.07, 23.61], [-4.02, 3.88, 23.59], [-4.97, 0.03, 23.87], [-2.44, 2.79, 24.15], [-0.8, 1.73, 24.56], [-1.46, 4.48, 24.56], [-3.12, 2.68, 25.92], [-1.79, -0.73, 7.39], [-3.51, 8.38, 8.64], [-4.15, 5.64, 8.7], [-9.99, 1.8, 9.34], [-2.52, -0.91, 9.13], [-0.96, 8.94, 9.72], [-1.63, 6.27, 9.73], [-3.17, -1.11, 11.01], [-4.21, 7.1, 11.15], [-0.87, -0.29, 12.38], [-1.59, 7.91, 12.39], [-2.5, -1.35, 12.94], [0.0, 6.87, 12.94], [-3.39, 5.86, 13.48], [-4.13, 8.57, 13.49], [-0.74, 6.65, 14.76], [-1.76, 9.38, 14.8], [-3.37, 7.46, 16.07], [-4.11, -0.8, 16.08], [0.0, 6.41, 16.62], [-2.5, 9.15, 16.62], [-0.89, 8.14, 17.16], [-1.63, -0.12, 17.17], [-3.24, 8.93, 18.44], [-4.26, 6.17, 18.48], [-0.87, 9.74, 19.76], [-1.61, 6.97, 19.76], [-2.5, 8.68, 20.33], [-10.0, 0.46, 20.28], [-3.41, -0.56, 20.85], [-4.13, 7.63, 20.85], [-0.79, 5.72, 22.07], [-1.82, 8.45, 22.22], [-3.33, 6.57, 23.67], [-4.03, -1.64, 23.54], [-5.0, 5.51, 24.03], [-2.42, 8.29, 24.11], [-0.76, 7.27, 24.46], [-1.49, 10.0, 24.52], [-2.99, 8.28, 25.93], [-6.79, -0.73, 7.39], [-8.51, -2.59, 8.64], [-9.15, 5.64, 8.7], [-4.99, 7.29, 9.34], [-7.52, -0.91, 9.13], [-5.96, -2.03, 9.72], [-6.63, 6.27, 9.73], [-8.17, -1.11, 11.01], [-9.21, -3.87, 11.15], [-5.87, -0.29, 12.38], [-6.59, -3.06, 12.39], [-7.5, -1.35, 12.94], [-5.0, 6.87, 12.94], [-8.39, 5.86, 13.48], [-9.13, -2.4, 13.49], [-5.74, 6.65, 14.76], [-6.76, -1.59, 14.8], [-8.37, -3.51, 16.07], [-9.11, -0.8, 16.08], [-5.0, 6.41, 16.62], [-7.5, -1.82, 16.62], [-5.89, -2.83, 17.16], [-6.63, -0.12, 17.17], [-8.24, -2.04, 18.44], [-9.26, -4.8, 18.48], [-5.87, -1.23, 19.76], [-6.61, 6.97, 19.76], [-7.49, -2.28, 20.34], [-5.0, 5.94, 20.3], [-8.41, -0.57, 20.83], [-9.13, -3.34, 20.85], [-5.69, 5.72, 22.13], [-6.83, -2.48, 22.24], [-8.34, -4.4, 23.52], [-9.03, -1.59, 23.58], [-9.97, -5.41, 23.89], [-7.46, -2.69, 24.12], [-5.83, 7.22, 24.47], [-6.48, -1.02, 24.59], [-8.14, -2.94, 25.88], [-6.79, 4.76, 7.39], [-8.51, 2.9, 8.64], [-9.15, 0.16, 8.7], [-4.99, 1.8, 9.34], [-7.52, 4.57, 9.13], [-5.96, 3.46, 9.72], [-6.63, 0.79, 9.73], [-8.17, 4.37, 11.01], [-9.21, 1.62, 11.15], [-5.87, 5.19, 12.38], [-6.59, 2.42, 12.39], [-7.5, 4.13, 12.94], [-5.0, 1.39, 12.94], [-8.39, 0.37, 13.48], [-9.13, 3.08, 13.49], [-5.74, 1.16, 14.76], [-6.76, 3.89, 14.8], [-8.37, 1.98, 16.07], [-9.11, 4.69, 16.08], [-5.0, 0.93, 16.62], [-7.5, 3.67, 16.62], [-5.89, 2.65, 17.16], [-6.63, 5.36, 17.17], [-8.24, 3.44, 18.44], [-9.26, 0.69, 18.48], [-5.87, 4.26, 19.76], [-6.61, 1.48, 19.76], [-7.5, 3.2, 20.33], [-5.0, 0.46, 20.28], [-8.41, 4.92, 20.85], [-9.15, 2.16, 20.82], [-5.77, 0.24, 22.08], [-6.8, 3.01, 22.21], [-8.34, 1.06, 23.25], [-9.01, 3.85, 23.64], [-9.97, 0.1, 23.88], [-7.46, 2.68, 24.06], [-5.77, 1.71, 24.45], [-6.55, 4.37, 24.61], [-8.21, 1.97, 25.67], [-8.29, 1.98, 46.29], [-1.86, 8.06, 46.29], [-2.57, 6.39, 45.14], [-5.07, 5.02, 45.14], [-4.37, 6.7, 44.0], [-5.77, 3.33, 44.01], [-3.27, -0.74, 43.45], [-6.84, -0.17, 43.46], [-7.56, -1.82, 42.3], [-5.06, -0.45, 42.3], [-4.35, 1.22, 41.15], [-5.77, -2.12, 41.15], [-8.21, 2.02, 40.67], [-1.8, 8.09, 40.67], [-2.51, 6.43, 39.52], [-5.01, 5.05, 39.53], [-4.3, 6.72, 38.38], [-5.72, 3.39, 38.38], [-3.21, -0.73, 37.92], [-6.8, -0.13, 37.92], [-7.51, -1.8, 36.77], [-5.01, -0.43, 36.77], [-4.3, 1.24, 35.63], [-5.72, -2.1, 35.62], [-8.21, 2.02, 35.16], [-1.8, 8.09, 35.17], [-2.51, 6.43, 34.01], [-5.01, 5.05, 34.02], [-4.3, 6.72, 32.87], [-5.72, 3.39, 32.87], [-3.35, -0.8, 32.45], [-6.92, -0.18, 32.38], [-7.63, -1.88, 31.27], [-5.12, -0.52, 31.27], [-4.38, 1.12, 30.1], [-5.84, -2.19, 30.12], [-8.74, 1.96, 29.69], [-2.36, 8.0, 29.36], [-2.87, 6.2, 28.32], [-5.36, 4.75, 28.44], [-4.63, 6.23, 27.05], [-0.98, 5.91, 27.36], [-3.29, 4.73, 46.29], [-6.86, 5.32, 46.29], [-7.57, 3.65, 45.14], [-10.07, 2.28, 45.14], [-9.37, 3.96, 44.0], [-0.77, 6.07, 44.01], [-8.27, -3.48, 43.45], [-1.84, 2.58, 43.46], [-2.56, 0.92, 42.3], [-10.06, -3.19, 42.3], [-9.35, -1.52, 41.15], [-0.77, 0.62, 41.15], [-3.21, 4.76, 40.67], [-6.8, 5.35, 40.67], [-7.51, 3.68, 39.52], [-10.01, 2.31, 39.53], [-9.3, 3.98, 38.38], [-0.72, 6.13, 38.38], [-8.21, -3.47, 37.92], [-1.8, 2.61, 37.92], [-2.51, 0.94, 36.77], [-10.01, -3.17, 36.77], [-9.3, -1.5, 35.63], [-0.72, 0.65, 35.62], [-3.21, 4.76, 35.16], [-6.8, 5.35, 35.17], [-7.51, 3.68, 34.01], [-10.01, 2.31, 34.02], [-9.3, 3.98, 32.87], [-0.72, 6.13, 32.87], [-8.34, -3.52, 32.46], [-1.93, 2.55, 32.42], [-2.62, 0.86, 31.29], [-0.12, 2.23, 31.29], [-9.41, -1.62, 30.1], [-0.83, 0.55, 30.16], [-3.57, 4.63, 29.61], [-7.15, 5.28, 29.52], [-7.93, 3.55, 28.52], [-0.45, 7.71, 28.42], [-9.71, 3.95, 27.37], [-6.12, 2.99, 27.51]], "largest_force_eV_per_A": 0.075}, "notes_on_the_results": {"warnings": ["ZnSnF₆'s bare levels, and so the dipole, are those of its partly filled plane, and may be far from a real surface's. So may the line-up, where the crystals hardly bond."]}, "run_times": ["structure search with the learned potential PET-MAD and D3 (244 atoms): 1,159 s on 16 vCPUs (AMD EPYC).", "r²SCAN+rVV10 potentials and edges of a bulk crystal in our DFT code, 2 runs (6 to 8 atoms): 4 s each on 16 vCPUs (AMD EPYC).", "HSE06 band edges of a bulk crystal in our DFT code, 2 runs (6 to 8 atoms): 7 to 13 s each on 16 vCPUs (AMD EPYC).", "r²SCAN+rVV10 relaxation of a slab in our DFT code, 3 runs (84 to 244 atoms): 78 to 1,661 s each on 16 vCPUs (Intel Xeon).", "r²SCAN+rVV10 single point of a slab in our DFT code, 3 runs (84 to 244 atoms): 29 to 296 s each on 16 vCPUs (Intel Xeon)."]}